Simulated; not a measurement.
{"property": "how strain changes a point defect's energies", "host": "In0.5Ga0.5As ordered in (001) planes", "formula": "InGaAs2", "defect": "Sn on a site of In paired with a vacancy of Ga", "symbol": "Sn_In–v_Ga", "method": "Plane-wave PAW DFT, in a supercell of 256 sites with one k-point away from Γ, Gaussian smearing of 0.01 eV and no symmetry, at 0 K and without vibrations, dispersion or spin–orbit coupling. Each charge starts from its own lowest site, structure and spin, which a search of many sites, rebonded shapes and random moves had found in r²SCAN and HSE06, without strain and with an older build. HSE06 relaxed the atoms to 0.005 eV/Å without strain, and to 0.01 at each strain of the series. DD-r²SCAN, r²SCAN and HSEsol each moved the atoms again, without strain. Each method has its own lattice and elastic constants, and its cutoff's middle is 390 eV in HSE06, 450 eV in DD-r²SCAN, 450 eV in r²SCAN and 570 eV in HSEsol. DD-r²SCAN is a dielectric-dependent global hybrid on r²SCAN, whose 8.0% of exact exchange is the inverse of r²SCAN's optical permittivity. Each relaxed cell was searched for lower electronic states, with an open shell's net spin held. A strained one starts from the unstrained structure and magnetic order, so another form may come lower under strain. Dipoles come from the stress less the perfect supercell's, averaged over the defect's own symmetry. Charged formation energies have Kumagai and Oba's correction, with r²SCAN's static permittivity and its slope in the strain. Their dipoles take the band edge's own slope, in place of the program's estimated offset.", "known_error": "Against measurements, and as a share of their mean size, HSE06 missed the volumes of 12 dopants in Si, Ge, GaAs and diamond by 20% on average, the pressure shifts of 16 levels in Si, Ge, GaAs and InP by 19%, and the traceless dipoles of 6 defects in Si and diamond by 26%, with every clear sign right. Most of those levels' shifts are largely the band's own. No other host was checked, and so no oxide or nitride.", "definitions": "Strain and stress are positive in tension. The conventional cell's a lies along x and its b in the plane of x and y, and tensors are listed as xx, yy, zz, yz, xz and xy. The elastic dipole is minus the formation energy's slope in the strain, with the atoms' chemical potentials fixed. The relaxation volume is that energy's slope in the pressure, where 1 Å³ is 6.24 meV/GPa. It's the crystal's change of volume at a fixed number of sites. An atom's listed neighbours are only its nearest, and may leave out bonds that are over about a tenth longer. So these volumes and the series leave out the new site that a vacancy's atom may take elsewhere, which its formation volume and enthalpy would include. This ordered cell's [1 0 0] is zinc blende's [1 1 0]. A charged defect's values depend on where its electrons go, and have the Fermi level tied to the valence band's top unless they name the conduction band. Where a strain splits either edge, dipoles and slopes take its mean, while the series takes the highest valence state and the lowest conduction one. Under biaxial strain the crystal is a film on the named plane with a free face, and under uniaxial stress a bar along the named direction with free sides, both by linear elasticity. Slopes are for the printed orientation under each equivalent plane or direction. The series takes at each sign the one that lowers the energy most, as if the defect could turn. Each charge is oriented and turned by itself, so the difference of two charges' printed slopes needn't be a level's. The values hold only for the printed form and its copies under the host's symmetry. Any form on an unlike site or along an unlike bond wasn't strained, though it can lie close in energy and have slopes of the other sign.", "notes": ["r²SCAN has no value for the charge -1, since its spin was shared out differently.", "HSEsol has no value for the charge -1, since its spin was shared out differently."], "host_crystal": {"space_group": "P-4m2", "a_b_c_Å": {"HSE06": [4.16, 4.16, 5.926], "DD-r²SCAN": [4.144, 4.144, 5.91], "r²SCAN": [4.153, 4.153, 5.922], "HSEsol": [4.119, 4.119, 5.868]}, "volume_per_atom_Å3": {"HSE06": 25.64, "DD-r²SCAN": 25.38, "r²SCAN": 25.54, "HSEsol": 24.89}, "bulk_modulus_GPa": {"HSE06": 64, "DD-r²SCAN": 66, "r²SCAN": 64, "HSEsol": 69}, "elastic_constants_in_HSE06_GPa": {"C11": 119, "C12": 24, "C13": 47, "C33": 100, "C44": 47, "C66": 25}, "band_gap_eV": {"HSE06": 0.61, "DD-r²SCAN": 0.67, "r²SCAN": 0.3, "HSEsol": 0.69}, "gap_under_pressure_meV_per_GPa": {"HSE06": 103.9, "DD-r²SCAN": 99.5, "r²SCAN": 96.0, "HSEsol": 95.5}, "dipole_to_add_per_unit_charge_for_the_conduction_band_in_HSE06_eV": [5.9, 5.9, 8.3, 0.0, 0.0, 0.0]}, "states": [{"charge": -1, "net_spin_μB": 1, "structure_in_HSE06": {"point_group_within_0.04_Å": "1", "in_words": "One Sn has 4 As at 2.59 to 2.64 Å, and lies on a site of In, which in the perfect crystal has 4 neighbours at a mean 2.62 Å. A site of Ga, which in the perfect crystal has 4 neighbours at a mean 2.49 Å, is empty, with 3 As at 2.21 to 2.26 Å and 1 As at 2.54 Å from its middle. The largest moments, in μB, are 0.51 on As.", "nearest_atoms_Å": ["Sn -0.99 -1.05 1.46", "As 0.96 2.96 -0.33", "As 2.90 1.04 -2.64", "As 0.94 -0.86 -0.26", "As -1.15 1.07 -2.82", "As -1.09 -3.11 3.10", "As -1.08 1.06 3.03", "As -3.16 -1.03 -0.06"]}, "Bader_charges_and_volumes_in_HSE06": "Sn +0.81 e and 25.0 Å³; the perfect host's As -0.83 e and 31.3 Å³; the perfect host's Ga +0.83 e and 17.1 Å³; the perfect host's In +0.84 e and 22.9 Å³", "elastic_dipole_eV": {"HSE06": [-5.4, -4.1, -5.4, -0.4, -2.8, -0.1], "DD-r²SCAN": [-5.7, -4.1, -5.6, -0.6, -3.0, -0.2]}, "relaxation_volume_Å3": {"HSE06": -12.4, "DD-r²SCAN": -12.4}, "relaxation_volume_with_the_Fermi_level_at_the_conduction_band_Å3": {"HSE06": -29.1, "DD-r²SCAN": -28.3}, "slopes_of_the_formation_energy": {"meV_per_%_of_biaxial_strain": {"(0 0 1)": {"HSE06": 44, "DD-r²SCAN": 44}}, "meV_per_%_of_strain_under_uniaxial_stress": {"[1 0 0]": {"HSE06": 28, "DD-r²SCAN": 29}, "[0 1 0]": {"HSE06": 15, "DD-r²SCAN": 14}}}}, {"charge": -2, "net_spin_μB": 0, "structure_in_HSE06": {"point_group_within_0.04_Å": "1", "in_words": "One Sn has 4 As at 2.59 to 2.64 Å, and lies on a site of In, which in the perfect crystal has 4 neighbours at a mean 2.62 Å. A site of Ga, which in the perfect crystal has 4 neighbours at a mean 2.49 Å, is empty, with 4 As at 2.23 to 2.27 Å from its middle.", "nearest_atoms_Å": ["Sn -0.99 -1.05 1.45", "As -0.90 1.06 -2.63", "As 1.01 2.97 -0.29", "As 2.91 1.04 -2.62", "As 0.97 -0.86 -0.23", "As -1.07 1.06 3.03", "As -1.09 -3.11 3.10", "As -3.15 -1.01 -0.08"]}, "Bader_charges_and_volumes_in_HSE06": "Sn +0.81 e and 25.0 Å³", "elastic_dipole_eV": {"HSE06": [-6.5, -6.9, -4.1, -0.1, -0.3, 0.2], "DD-r²SCAN": [-6.2, -6.6, -3.9, -0.1, -0.2, 0.2], "r²SCAN": [-6.3, -6.7, -4.1, -0.1, -0.2, 0.2], "HSEsol": [-8.1, -8.4, -5.4, -0.1, -0.2, 0.1]}, "relaxation_volume_Å3": {"HSE06": -14.7, "DD-r²SCAN": -13.6, "r²SCAN": -14.3, "HSEsol": -17.0}, "relaxation_volume_with_the_Fermi_level_at_the_conduction_band_Å3": {"HSE06": -48.0, "DD-r²SCAN": -45.5, "r²SCAN": -45.1, "HSEsol": -47.6}, "slopes_of_the_formation_energy": {"meV_per_%_of_biaxial_strain": {"(0 0 1)": {"HSE06": 95, "DD-r²SCAN": 91, "r²SCAN": 90, "HSEsol": 113}}, "meV_per_%_of_strain_under_uniaxial_stress": {"[1 0 0]": {"HSE06": 45, "DD-r²SCAN": 43, "r²SCAN": 43, "HSEsol": 53}, "[0 1 0]": {"HSE06": 48, "DD-r²SCAN": 46, "r²SCAN": 46, "HSEsol": 57}}}}], "levels": [{"transition": "(-1/-2)", "above_the_valence_band_eV": {"HSE06": 0.34, "DD-r²SCAN": 0.34}, "growth_of_its_distance_from_the_valence_band_meV_per_GPa": {"HSE06": -15, "DD-r²SCAN": -8}, "growth_of_its_distance_from_the_conduction_band_meV_per_GPa": {"HSE06": 118, "DD-r²SCAN": 107}}], "agreement_of_the_methods": "Each of the defect's volumes and slopes has 2 to 4 methods. Of the 12 that aren't close to zero, they agree on every sign, and their range is a median 10% of the largest size. They agree on the order of the charges' volumes.", "series_in_HSE06": {"hydrostatic_pressure": {"volume_change_%": [-1.5, 0.0, 1.5], "pressure_GPa": [1.0, 0.0, -0.92], "band_gap_eV": [0.708, 0.608, 0.509], "charge_-1": {"change_in_formation_energy_meV": [-88, 0, 62], "mean_distance_from_Sn_to_its_4_nearest_As_Å": [2.616, 2.626, 2.636], "mean_distance_from_an_empty_site_of_Ga_to_its_neighbours_Å": [2.25, 2.314, 2.375]}, "charge_-2": {"change_in_formation_energy_meV": [-100, 0, 81], "mean_distance_from_Sn_to_its_4_nearest_As_Å": [2.617, 2.627, 2.637], "mean_distance_from_an_empty_site_of_Ga_to_its_neighbours_Å": [2.207, 2.247, 2.288]}, "(-1/-2)_above_the_valence_band_eV": [0.329, 0.341, 0.36]}, "biaxial_strain_on_(0 0 1)": {"strain_%": [-2.0, -1.0, 0.0, 1.0, 2.0], "stress_GPa": [-2.12, -1.02, 0.0, 0.96, 1.85], "volume_change_per_unit_strain": 1.05, "band_gap_eV": [0.675, 0.645, 0.608, 0.566, 0.484], "rise_of_the_valence_top_beyond_its_mean_slope_meV": [7, 2, 0, 1, 41], "what_spin–orbit_coupling_would_add_to_that_rise_meV": [1, 0, 0, 0, -10], "charge_-1": {"change_in_formation_energy_meV": [-157, -59, 0, 31, 2], "mean_distance_from_Sn_to_its_4_nearest_As_Å": [2.613, 2.62, 2.626, 2.633, 2.64], "mean_distance_from_an_empty_site_of_Ga_to_its_neighbours_Å": [2.196, 2.264, 2.314, 2.362, 2.408]}, "charge_-2": {"change_in_formation_energy_meV": [-249, -110, 0, 84, 71], "mean_distance_from_Sn_to_its_4_nearest_As_Å": [2.614, 2.62, 2.627, 2.634, 2.641], "mean_distance_from_an_empty_site_of_Ga_to_its_neighbours_Å": [2.179, 2.212, 2.247, 2.283, 2.32]}, "(-1/-2)_above_the_valence_band_eV": [0.249, 0.29, 0.341, 0.394, 0.41]}, "uniaxial_stress_along_[1 0 0]_unless_another_is_named": {"strain_%": [-1.0, 0.0, 1.0], "stress_GPa": [-0.99, 0.0, 0.95], "volume_change_per_unit_strain": 0.52, "band_gap_eV": [0.587, 0.608, 0.552], "rise_of_the_valence_top_beyond_its_mean_slope_meV": [39, 0, 36], "what_spin–orbit_coupling_would_add_to_that_rise_meV": [-29, 0, -25], "charge_-1": {"direction": ["[1 0 0]", null, "[0 1 0]"], "change_in_formation_energy_meV": [-75, 0, -24], "mean_distance_from_Sn_to_its_4_nearest_As_Å": [2.622, 2.626, 2.629], "mean_distance_from_an_empty_site_of_Ga_to_its_neighbours_Å": [2.286, 2.314, 2.333]}, "charge_-2": {"direction": ["[0 1 0]", null, "[1 0 0]"], "change_in_formation_energy_meV": [-132, 0, -31], "mean_distance_from_Sn_to_its_4_nearest_As_Å": [2.624, 2.627, 2.631], "mean_distance_from_an_empty_site_of_Ga_to_its_neighbours_Å": [2.23, 2.247, 2.264]}, "(-1/-2)_above_the_valence_band_eV": [0.284, 0.341, 0.334]}}, "run_times": ["HSE06 relaxation and search for lower states of the perfect supercell, in the DFT code (256 atoms): 104 s on one H200.", "HSE06 relaxation and search for lower states, in the DFT code, 2 runs (255 atoms): 110 to 116 s each on one H100.", "HSE06 relaxations and searches for lower states under strain of the perfect supercell, in the DFT code, 4 runs (256 atoms): 194 to 353 s each on one H200.", "HSE06 relaxations and searches for lower states under strain, in the DFT code, 2 runs (255 atoms): 791 to 937 s each on one H100.", "DD-r²SCAN relaxation and search for lower states of the perfect supercell, in the DFT code (256 atoms): 133 s on one H200.", "DD-r²SCAN relaxation and search for lower states, in the DFT code, 2 runs (255 atoms): 130 to 182 s each on one H100.", "r²SCAN relaxation and search for lower states of the perfect supercell, in the DFT code (256 atoms): 312 s on 32 vCPUs (AMD EPYC).", "r²SCAN relaxation and search for lower states, in the DFT code, 2 runs (255 atoms): 616 to 2,720 s each on 32 vCPUs (AMD EPYC 9755).", "HSEsol relaxation and search for lower states of the perfect supercell, in the DFT code (256 atoms): 194 s on one H100.", "HSEsol relaxation and search for lower states, in the DFT code, 2 runs (255 atoms): 190 to 348 s each on one H100."]}